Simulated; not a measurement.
{"property": "how strain changes a point defect's energies", "host": "α-Al2O3", "formula": "Al2O3", "defect": "Fe on a site of Al", "symbol": "Fe_Al", "method": "Plane-wave PAW DFT, in a supercell of 190 sites with one k-point away from Γ, Gaussian smearing of 0.01 eV and no symmetry, at 0 K and without vibrations, dispersion or spin–orbit coupling. Each charge starts from its own lowest site, structure and spin, which a search of many sites, rebonded shapes and random moves had found in r²SCAN and HSE06, without strain and with an older build. HSE06 relaxed the atoms to 0.005 eV/Å without strain, and to 0.01 at each strain of the series. DD-r²SCAN and r²SCAN each moved the atoms again, without strain. Each method has its own lattice and elastic constants, and its cutoff's middle is 510 eV in HSE06, 570 eV in DD-r²SCAN and 570 eV in r²SCAN. DD-r²SCAN is a dielectric-dependent global hybrid on r²SCAN, whose 32.2% of exact exchange is the inverse of r²SCAN's optical permittivity. G₀W₀ gives only the slope of the host's gap, on r²SCAN's orbitals and lattice and among 4×4×4 k-points. Each relaxed cell was searched for lower electronic states, with an open shell's net spin held. A strained one starts from the unstrained structure and magnetic order, so another form may come lower under strain. Dipoles come from the stress less the perfect supercell's, averaged over the defect's own symmetry. Charged formation energies have Kumagai and Oba's correction, with r²SCAN's static permittivity and its slope in the strain. Their dipoles take the band edge's own slope, in place of the program's estimated offset.", "known_error": "Against measurements, and as a share of their mean size, HSE06 missed the volumes of 12 dopants in Si, Ge, GaAs and diamond by 20% on average, the pressure shifts of 16 levels in Si, Ge, GaAs and InP by 19%, and the traceless dipoles of 6 defects in Si and diamond by 26%, with every clear sign right. Most of those levels' shifts are largely the band's own. No other host was checked, and so no oxide or nitride.", "definitions": "Strain and stress are positive in tension. The conventional cell's a lies along x and its b in the plane of x and y, and tensors are listed as xx, yy, zz, yz, xz and xy. The elastic dipole is minus the formation energy's slope in the strain, with the atoms' chemical potentials fixed. The relaxation volume is that energy's slope in the pressure, where 1 Å³ is 6.24 meV/GPa. It's the crystal's change of volume at a fixed number of sites. An atom's listed neighbours are only its nearest, and may leave out bonds that are over about a tenth longer. A charged defect's values depend on where its electrons go, and have the Fermi level tied to the valence band's top unless they name the conduction band. Where a strain splits either edge, dipoles and slopes take its mean, while the series takes the highest valence state and the lowest conduction one. Under biaxial strain the crystal is a film on the named plane with a free face, and under uniaxial stress a bar along the named direction with free sides, both by linear elasticity. Slopes are for the printed orientation under each equivalent plane or direction. The series takes at each sign the one that lowers the energy most, as if the defect could turn. Each charge is oriented and turned by itself, so the difference of two charges' printed slopes needn't be a level's. The values hold only for the printed form and its copies under the host's symmetry. Any form on an unlike site or along an unlike bond wasn't strained, though it can lie close in energy and have slopes of the other sign.", "notes": ["By the search it can also take the charge -2 and +2, at which it wasn't strained.", "All the methods share a supercell and k-point that needn't have the host's symmetry. Where an unpaired electron has nearly equal orbitals to choose from, that can pick one or turn the dipole."], "host_crystal": {"space_group": "R-3c", "a_b_c_Å": {"HSE06": [4.753, 4.753, 12.98], "DD-r²SCAN": [4.719, 4.719, 12.89], "r²SCAN": [4.759, 4.759, 12.996]}, "volume_per_atom_Å3": {"HSE06": 8.46, "DD-r²SCAN": 8.29, "r²SCAN": 8.5}, "bulk_modulus_GPa": {"HSE06": 258, "DD-r²SCAN": 277, "r²SCAN": 255}, "elastic_constants_in_HSE06_GPa": {"C11": 500, "C12": 166, "C13": 121, "C14": 21, "C24": -21, "C33": 503, "C44": 150, "C56": 21, "C66": 167}, "band_gap_eV": {"HSE06": 8.17, "DD-r²SCAN": 10.51, "r²SCAN": 7.15}, "gap_under_pressure_meV_per_GPa": {"HSE06": 51.3, "DD-r²SCAN": 50.2, "r²SCAN": 49.6, "G₀W₀": 56.8}, "dipole_to_add_per_unit_charge_for_the_conduction_band_in_HSE06_eV": [17.6, 17.6, 5.3, 0.0, 0.0, 0.0]}, "states": [{"charge": 1, "net_spin_μB": 2, "structure_in_HSE06": {"point_group_within_0.04_Å": "1", "in_words": "One Fe has 6 O at 1.82 to 1.92 Å and 1 Al at 2.64 Å, and lies on a site of Al, which in the perfect crystal has 6 neighbours at a mean 1.91 Å. The largest moments, in μB, are 1.93 on Fe.", "nearest_atoms_Å": ["Fe 0.00 0.00 0.00", "O -0.88 -1.33 0.89", "O 1.64 -0.08 0.89", "O -0.73 1.48 0.91", "O 0.74 -1.23 -1.24", "O 0.70 1.26 -1.23", "O -1.45 0.00 -1.25", "Al -0.01 0.01 -2.64"]}, "Bader_charges_and_volumes_in_HSE06": "Fe +1.90 e and 6.5 Å³; the perfect host's Al +2.59 e and 3.1 Å³; the perfect host's O -1.72 e and 12.0 Å³", "elastic_dipole_eV": {"HSE06": [-1.5, -2.8, 6.2, 0.3, 0.3, -0.7], "DD-r²SCAN": [-1.7, -3.0, 6.3, 0.1, 0.1, -0.2], "r²SCAN": [-1.2, -2.5, 6.7, -0.1, 0.1, 0.0]}, "relaxation_volume_Å3": {"HSE06": 0.5, "DD-r²SCAN": 0.4, "r²SCAN": 0.8}, "relaxation_volume_with_the_Fermi_level_at_the_conduction_band_Å3": {"HSE06": 8.7, "DD-r²SCAN": 8.5, "r²SCAN": 8.7}, "slopes_of_the_formation_energy": {"meV_per_%_of_biaxial_strain": {"(0 0 1)": {"HSE06": 72, "DD-r²SCAN": 77, "r²SCAN": 68}}, "meV_per_%_of_strain_under_uniaxial_stress": {"[1 0 0]": {"HSE06": 17, "DD-r²SCAN": 19, "r²SCAN": 16}, "[0 1 0]": {"HSE06": 21, "DD-r²SCAN": 29, "r²SCAN": 28}, "[1 1 0]": {"HSE06": 37, "DD-r²SCAN": 33, "r²SCAN": 29}}}}, {"charge": 0, "net_spin_μB": 5, "structure_in_HSE06": {"point_group_within_0.04_Å": "3", "in_words": "One Fe has 3 O at 1.91 Å, 3 O at 2.07 Å and 1 Al at 2.71 Å, and lies on a site of Al, which in the perfect crystal has 6 neighbours at a mean 1.91 Å. The largest moments, in μB, are 4.18 on Fe, 0.13 on O, 0.13 on O and 0.13 on O.", "nearest_atoms_Å": ["Fe 0.00 0.00 0.00", "O -0.97 -1.45 0.80", "O 1.74 -0.12 0.80", "O -0.77 1.56 0.80", "O 0.77 -1.28 -1.44", "O 0.73 1.30 -1.44", "O -1.49 -0.02 -1.44", "Al 0.00 0.00 -2.71"]}, "Bader_charges_and_volumes_in_HSE06": "Fe +1.95 e and 7.2 Å³", "elastic_dipole_eV": {"HSE06": [7.2, 7.2, 6.1, 0.0, 0.0, 0.0], "DD-r²SCAN": [7.8, 7.8, 6.5, 0.0, 0.0, 0.0], "r²SCAN": [7.2, 7.2, 6.0, 0.0, 0.0, 0.0]}, "relaxation_volume_Å3": {"HSE06": 4.2, "DD-r²SCAN": 4.3, "r²SCAN": 4.3}, "slopes_of_the_formation_energy": {"meV_per_%_of_biaxial_strain": {"(0 0 1)": {"HSE06": -116, "DD-r²SCAN": -125, "r²SCAN": -116}}, "meV_per_%_of_strain_under_uniaxial_stress": {"[1 0 0], [0 1 0], [1 1 0]": {"HSE06": -41, "DD-r²SCAN": -44, "r²SCAN": -41}}}}, {"charge": -1, "net_spin_μB": 4, "structure_in_HSE06": {"point_group_within_0.04_Å": "1", "in_words": "One Fe has 6 O at 1.95 to 2.16 Å and 2 Al at 2.70 to 2.77 Å, and lies on a site of Al, which in the perfect crystal has 6 neighbours at a mean 1.91 Å. The largest moments, in μB, are 3.56 on Fe.", "nearest_atoms_Å": ["Fe 0.00 0.00 0.00", "O -0.77 1.61 0.78", "O -1.00 -1.54 0.77", "O 1.84 -0.15 0.78", "O -1.50 -0.04 -1.52", "O 0.79 -1.31 -1.50", "O 0.77 1.32 -1.52", "Al 0.02 -0.01 -2.70", "Al -2.33 -1.38 -0.59"]}, "Bader_charges_and_volumes_in_HSE06": "Fe +1.44 e and 8.5 Å³", "elastic_dipole_eV": {"HSE06": [14.8, 14.4, 4.7, -0.6, 0.1, 0.6], "DD-r²SCAN": [15.8, 15.4, 5.1, -0.8, 0.1, 0.6], "r²SCAN": [14.4, 14.0, 4.0, -0.8, 0.1, 0.7]}, "relaxation_volume_Å3": {"HSE06": 6.9, "DD-r²SCAN": 6.9, "r²SCAN": 6.6}, "relaxation_volume_with_the_Fermi_level_at_the_conduction_band_Å3": {"HSE06": -1.3, "DD-r²SCAN": -1.2, "r²SCAN": -1.3}, "slopes_of_the_formation_energy": {"meV_per_%_of_biaxial_strain": {"(0 0 1)": {"HSE06": -270, "DD-r²SCAN": -288, "r²SCAN": -265}}, "meV_per_%_of_strain_under_uniaxial_stress": {"[1 0 0]": {"HSE06": -98, "DD-r²SCAN": -106, "r²SCAN": -98}, "[0 1 0]": {"HSE06": -86, "DD-r²SCAN": -94, "r²SCAN": -84}, "[1 1 0]": {"HSE06": -99, "DD-r²SCAN": -106, "r²SCAN": -99}}}}], "levels": [{"transition": "(+1/0)", "above_the_valence_band_eV": {"HSE06": 1.16, "DD-r²SCAN": 1.29, "r²SCAN": 1.15}, "growth_of_its_distance_from_the_valence_band_meV_per_GPa": {"HSE06": 23, "DD-r²SCAN": 24, "r²SCAN": 22}, "growth_of_its_distance_from_the_conduction_band_meV_per_GPa": {"HSE06": 28, "DD-r²SCAN": 26, "r²SCAN": 28}}, {"transition": "(0/-1)", "above_the_valence_band_eV": {"HSE06": 4.23, "DD-r²SCAN": 5.45, "r²SCAN": 3.72}, "growth_of_its_distance_from_the_valence_band_meV_per_GPa": {"HSE06": 16, "DD-r²SCAN": 16, "r²SCAN": 15}, "growth_of_its_distance_from_the_conduction_band_meV_per_GPa": {"HSE06": 35, "DD-r²SCAN": 34, "r²SCAN": 35}}], "agreement_of_the_methods": "Each of the defect's volumes and slopes has 3 methods. Of the 19 that aren't close to zero, they agree on every sign, and their range is a median 8% of the largest size. They agree on the order of the charges' volumes.", "series_in_HSE06": {"hydrostatic_pressure": {"volume_change_%": [-1.5, 0.0, 1.5], "pressure_GPa": [3.99, 0.0, -3.74], "band_gap_eV": [8.369, 8.17, 7.973], "charge_+1": {"change_in_formation_energy_meV": [13, 0, -12], "the_same_at_the_conduction_band_meV": [212, 0, -209], "mean_distance_from_Fe_to_its_6_nearest_O_Å": [1.872, 1.879, 1.887]}, "charge_0": {"change_in_formation_energy_meV": [104, 0, -100], "mean_distance_from_Fe_to_its_6_nearest_O_Å": [1.983, 1.992, 2.001]}, "charge_-1": {"change_in_formation_energy_meV": [167, 0, -164], "mean_distance_from_Fe_to_its_6_nearest_O_Å": [2.053, 2.064, 2.075]}, "(+1/0)_above_the_valence_band_eV": [1.25, 1.16, 1.071], "(0/-1)_above_the_valence_band_eV": [4.297, 4.234, 4.17]}, "biaxial_strain_on_(0 0 1)": {"strain_%": [-2.0, -1.0, 0.0, 1.0, 2.0], "stress_GPa": [-13.01, -6.29, 0.0, 5.88, 11.37], "volume_change_per_unit_strain": 1.52, "band_gap_eV": [8.594, 8.408, 8.17, 7.843, 7.519], "rise_of_the_valence_top_beyond_its_mean_slope_meV": [222, 88, 0, -2, -6], "charge_+1": {"change_in_formation_energy_meV": [70, 14, 0, 69, 131], "the_same_at_the_conduction_band_meV": [494, 251, 0, -258, -520], "mean_distance_from_Fe_to_its_6_nearest_O_Å": [1.863, 1.871, 1.879, 1.888, 1.896]}, "charge_0": {"change_in_formation_energy_meV": [235, 117, 0, -114, -226], "mean_distance_from_Fe_to_its_6_nearest_O_Å": [1.972, 1.982, 1.992, 2.003, 2.013]}, "charge_-1": {"change_in_formation_energy_meV": [309, 180, 0, -270, -540], "mean_distance_from_Fe_to_its_6_nearest_O_Å": [2.038, 2.051, 2.064, 2.077, 2.09]}, "(+1/0)_above_the_valence_band_eV": [1.324, 1.263, 1.16, 0.976, 0.802], "(0/-1)_above_the_valence_band_eV": [4.307, 4.297, 4.234, 4.078, 3.921]}, "uniaxial_stress_along_[1 0 0]_unless_another_is_named": {"strain_%": [-1.0, 0.0, 1.0], "stress_GPa": [-4.3, 0.0, 4.23], "volume_change_per_unit_strain": 0.53, "band_gap_eV": [8.242, 8.17, 8.053], "rise_of_the_valence_top_beyond_its_mean_slope_meV": [40, 0, 0], "charge_+1": {"direction": ["[1 1 0]", null, "[1 0 0]"], "change_in_formation_energy_meV": [2, 0, 17], "the_same_at_the_conduction_band_meV": [74, 0, -100], "mean_distance_from_Fe_to_its_6_nearest_O_Å": [1.877, 1.879, 1.882]}, "charge_0": {"change_in_formation_energy_meV": [40, 0, -41], "mean_distance_from_Fe_to_its_6_nearest_O_Å": [1.989, 1.992, 1.996]}, "charge_-1": {"direction": ["[0 1 0]", null, "[1 1 0]"], "change_in_formation_energy_meV": [45, 0, -101], "mean_distance_from_Fe_to_its_6_nearest_O_Å": [2.059, 2.064, 2.069]}, "(+1/0)_above_the_valence_band_eV": [1.198, 1.16, 1.102], "(0/-1)_above_the_valence_band_eV": [4.238, 4.234, 4.173]}}, "run_times": ["HSE06 relaxation and search for lower states of the perfect supercell, in the DFT code (190 atoms): 35 s on one H200.", "HSE06 relaxation and search for lower states, in the DFT code, 3 runs (190 atoms): 26 to 91 s each on one H100.", "HSE06 relaxations and searches for lower states under strain of the perfect supercell, in the DFT code (190 atoms): 43 s on one H100.", "HSE06 relaxations and searches for lower states under strain of the perfect supercell, in the DFT code, 4 runs (190 atoms): 38 to 74 s each on one H200.", "HSE06 relaxations and searches for lower states under strain, in the DFT code, 3 runs (190 atoms): 169 to 558 s each on one H100.", "DD-r²SCAN relaxation and search for lower states of the perfect supercell, in the DFT code (190 atoms): 36 s on one H200.", "DD-r²SCAN relaxation and search for lower states, in the DFT code, 3 runs (190 atoms): 35 to 110 s each on one H100.", "r²SCAN relaxation and search for lower states of the perfect supercell, in the DFT code (190 atoms): 118 s on 8 vCPUs (AMD EPYC).", "r²SCAN relaxation and search for lower states, in the DFT code, 3 runs (190 atoms): 230 to 1,124 s each on 8 vCPUs (AMD EPYC, Intel Xeon)."]}